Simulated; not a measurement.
{"formula": "NbS2F2", "space_group": "P-1", "property": "infrared spectrum", "method": {"name": "r²SCAN+rVV10, from the harmonic vibrations at Γ and the Born charges, with the response to a field in r²SCAN", "program": "dft", "known_error": "In our tests of r²SCAN on 200 measured infrared and Raman lines of 41 crystals, half of the frequencies were within 1.6% and nine in ten within 7%, soft ones worst, but no intensity was compared with a measurement."}, "notes": ["By symmetry, the optical modes are 15Ag, seen in Raman spectra alone; and 12Au, seen in infrared spectra alone.", "Only a few kinds of bond are examined in naming a mode's motion, so it may also stretch others.", "The lines are at their harmonic, transverse frequencies. Stability away from Γ wasn't calculated. Intensities are areas, averaged over directions and for a mole of the formula as it's written. A relative one has the largest as 100, and is null where symmetry forbids the line. Only the main shares of the kinetic energy are given.", "The remaining notes are on the crystal's structure and ground state.", "The gap in r²SCAN+rVV10 is typically 20 to 30% too narrow, by our tests."], "values": {"infrared_active_lines": 12, "strongest_line_cm-1": 415, "its_intensity_km_per_mol": 736, "total_intensity_km_per_mol": 1397, "highest_polar_longitudinal_frequency_cm-1": 594, "lines": [{"frequency_cm-1": 121, "symmetry": "Ag", "relative_intensity": null, "raman_active": true, "kinetic_energy": "S 82%, F 18%"}, {"frequency_cm-1": 130, "symmetry": "Au", "relative_intensity": 0, "raman_active": false, "kinetic_energy": "S 77%"}, {"frequency_cm-1": 157, "symmetry": "Ag", "relative_intensity": null, "raman_active": true, "kinetic_energy": "S 54%, Nb 45%"}, {"frequency_cm-1": 182, "symmetry": "Ag", "relative_intensity": null, "raman_active": true, "kinetic_energy": "S 52%, F 32%, Nb 17%"}, {"frequency_cm-1": 210, "symmetry": "Ag", "relative_intensity": null, "raman_active": true, "kinetic_energy": "F 81%, S 18%"}, {"frequency_cm-1": 225, "symmetry": "Au", "relative_intensity": 1, "raman_active": false, "kinetic_energy": "F 75%, S 22%"}, {"frequency_cm-1": 235, "symmetry": "Ag", "relative_intensity": null, "raman_active": true, "kinetic_energy": "F 67%, S 23%"}, {"frequency_cm-1": 236, "symmetry": "Au", "relative_intensity": 0, "raman_active": false, "kinetic_energy": "S 68%, F 31%"}, {"frequency_cm-1": 262, "symmetry": "Ag", "relative_intensity": null, "raman_active": true, "kinetic_energy": "S 60%, Nb 31%"}, {"frequency_cm-1": 271, "symmetry": "Au", "relative_intensity": 2, "raman_active": false, "kinetic_energy": "F 75%, S 19%"}, {"frequency_cm-1": 294, "symmetry": "Ag", "relative_intensity": null, "raman_active": true, "kinetic_energy": "S 95%"}, {"frequency_cm-1": 300, "symmetry": "Au", "relative_intensity": 4, "raman_active": false, "kinetic_energy": "S 55%, F 41%"}, {"frequency_cm-1": 303, "symmetry": "Ag", "relative_intensity": null, "raman_active": true, "kinetic_energy": "Nb 46%, S 38%, F 16%"}, {"frequency_cm-1": 307, "symmetry": "Au", "relative_intensity": 5, "raman_active": false, "kinetic_energy": "S 65%, Nb 23%"}, {"frequency_cm-1": 329, "symmetry": "Ag", "relative_intensity": null, "raman_active": true, "kinetic_energy": "Nb 65%, S 31%"}, {"frequency_cm-1": 333, "symmetry": "Au", "relative_intensity": 8, "raman_active": false, "kinetic_energy": "F 79%"}, {"frequency_cm-1": 348, "symmetry": "Au", "relative_intensity": 6, "raman_active": false, "kinetic_energy": "F 50%, S 43%"}, {"frequency_cm-1": 350, "symmetry": "Ag", "relative_intensity": null, "raman_active": true, "kinetic_energy": "F 86%", "motion": "stretches Nb–F"}, {"frequency_cm-1": 357, "symmetry": "Ag", "relative_intensity": null, "raman_active": true, "kinetic_energy": "Nb 61%, S 29%"}, {"frequency_cm-1": 361, "symmetry": "Au", "relative_intensity": 50, "raman_active": false, "kinetic_energy": "F 46%, Nb 31%, S 23%", "motion": "stretches Nb–F"}, {"frequency_cm-1": 384, "symmetry": "Ag", "relative_intensity": null, "raman_active": true, "kinetic_energy": "F 84%", "motion": "stretches Nb–F"}, {"frequency_cm-1": 415, "symmetry": "Au", "relative_intensity": 100, "raman_active": false, "kinetic_energy": "F 89%", "motion": "stretches Nb–F"}, {"frequency_cm-1": 431, "symmetry": "Au", "relative_intensity": 8, "raman_active": false, "kinetic_energy": "Nb 45%, F 33%, S 22%"}, {"frequency_cm-1": 463, "symmetry": "Ag", "relative_intensity": null, "raman_active": true, "kinetic_energy": "F 93%", "motion": "stretches Nb–F"}, {"frequency_cm-1": 466, "symmetry": "Ag", "relative_intensity": null, "raman_active": true, "kinetic_energy": "F 93%", "motion": "stretches Nb–F"}, {"frequency_cm-1": 589, "symmetry": "Au", "relative_intensity": 5, "raman_active": false, "kinetic_energy": "S 98%", "motion": "stretches S–S"}, {"frequency_cm-1": 591, "symmetry": "Ag", "relative_intensity": null, "raman_active": true, "kinetic_energy": "S 99%", "motion": "stretches S–S"}]}, "structure": {"cell": {"a": 5.3, "b": 5.846, "c": 6.778, "alpha": 97.71, "beta": 109.86, "gamma": 116.85}, "sites": [["Nb", "2i", 0.1379, 0.2746, 0.5001], ["S", "2i", 0.2032, 0.9199, 0.3135], ["S", "2i", 0.2333, 0.1412, 0.8391], ["F", "2i", 0.2111, 0.6483, 0.6784], ["F", "2i", 0.3615, 0.4991, 0.3215]], "relaxed_in": "r²SCAN+rVV10", "starting_structure": "a guess, made by putting other elements into another crystal's structure, and relaxing or resizing it with learned potentials"}, "ground_state": {"method": "r²SCAN+rVV10", "program": "dft", "energy_above_hull_meV_per_atom": 14, "magnetic_order": "none"}, "notes_on_the_results": {"notes": ["The Born charges, as means over directions and each element's atoms, are 3.18 for Nb, −0.19 for S and −1.41 for F. A line's dipole needn't follow from the mean Born charges, since their principal values run from 1.75 to 4.46 for Nb, from −0.82 to 0.28 for S and from −2.98 to −0.40 for F."]}, "run_times": {"this_property": ["r²SCAN+rVV10 finite-difference Γ-point phonons with their ground state (10 atoms, 100 k-points): 57 s on 16 vCPUs (AMD EPYC).", "r²SCAN DFPT permittivity and Born charges with their ground state (10 atoms, 100 k-points, further k-points of its own for the field's response): 19 s on 16 vCPUs (AMD EPYC).", "Together these used 20 vCPU-minutes."]}}